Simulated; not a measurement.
{"material": "P2₁/m V₂O₅(001) on F-43m BP(111)B", "family": "junctions of semiconductors and insulators", "design": {"substrate": "BP", "film": "V2O5", "fit": 1}, "method": "One abrupt interface between two stoichiometric slabs in vacuum, at 0 K, with the film strained to the substrate. Indices are on the axes of each space group's standard setting. Each crystal was relaxed beforehand in r²SCAN+rVV10 in VASP. The learned potential PET-MAD ranked its faces and endings, and with D3 chose the arrangement, and but for magnetic metals and some other magnets set the film's thinning and inner displacements and each slab's far face, which DFT holds as they are. r²SCAN+rVV10 in our DFT code (PAW, 480 eV, dipole correction) relaxed up to 6 Å on each side of the interface, and the same atoms of each slab alone, for up to three pairs of endings. The values are those of the pair with the highest work of separation less the cost of its two cuts, which is the potential's less what the bare slabs gain in DFT. Band edges are those of the unstrained bulk crystals in HSE06, plus any spin–orbit shift from r²SCAN in VASP, lined up by the atoms' potentials in each slab's middle, and followed to the interface along any field there.", "check_against_measurements": {"summary": "The valence offsets were compared with published measurements on 103 pairs, whatever face was measured, and the conduction offsets on 40, many of them derived from measured gaps. They were 0.91 and 0.93 eV off (root mean square). Half of the valence offsets were within 0.38 eV, but 19 missed by over 1 eV, and the worst by 3.9 eV. Sorted afterwards, those with a face that is said to be made neutral by a partly filled plane, or with a warning of a field, did no better than predicting no change, and those with a gap of over 6 eV were about 1.2 eV off. The work and the dipole are unchecked. About a fifth of the library was added after this comparison: most of its magnets, ordered alloys and semimetals, every crystal of over 24 atoms, and those with Pr, Nd or a noble gas.", "properties": {"valence offset": {"bar": "missed, with a mean error in a change of 0.92 eV, against a bar of 0.35 and 1.76 for predicting no change", "least_change_taken_as_resolved": "0.95 eV"}, "conduction offset": {"bar": "missed, with a mean error in a change of 0.70 eV, against a bar of 0.35 and 1.42 for predicting no change", "least_change_taken_as_resolved": "0.95 eV"}}}, "known_limit": "Our DFT code often warns that a k-mesh, which is shifted off Γ, lacks the crystal's symmetry. For 107 bulk crystals with that warning, the HSE06 gaps were within 0.1 eV of VASP's. Its effect on the slabs is untested.", "warnings": ["Nothing tests how far the two crystals would react in time, or whether this interface could be grown. Other faces, endings or oxygen contents can give very different values."], "caution": "Some of these results are doubtful; see the notes after them.", "substrate": {"formula": "BP", "space_group": "F-43m", "lattice_lengths_A": [4.527, 4.527, 4.527], "face": "(111)B", "cells_in_the_ending": 4, "outer_planes_before_relaxing": "B, P₄ at 2.0 Å, B₄ at 2.6 Å", "on_the_relaxed_bare_face": "each element's outermost atom lies at a depth of 0.0 Å for B and 0.5 Å for P", "hse06_gap_eV": 1.95, "r2scan_rvv10_gap_without_spin_orbit_coupling_eV": 1.38, "spin_orbit_coupling_included": false, "bare_ionisation_energy_eV": 5.73, "bare_electron_affinity_eV": 3.78}, "film": {"formula": "V2O5", "space_group": "P2_1/m", "lattice_lengths_A": [6.248, 3.549, 6.996], "face": "(001)", "cells_in_the_ending": 1, "outer_planes_before_relaxing": "O, VO at 1.5 Å, O₂ at 2.2 Å, V at 2.8 Å", "on_the_relaxed_bare_face": "each element's outermost atom lies at a depth of 0.0 Å for O and 1.5 Å for V", "note": "The lattice lengths are the unstrained crystal's, and the bare levels the strained film's.", "hse06_gap_eV": 2.83, "r2scan_rvv10_gap_without_spin_orbit_coupling_eV": 1.75, "spin_orbit_coupling_included": false, "bare_ionisation_energy_eV": 9.74, "bare_electron_affinity_eV": 6.91}, "fit": "3 cells of V₂O₅(001) on 8 of BP(111)B, with [100] along [10-1], in 71.0 Å² and 270 atoms; the film is strained by +4.2% and +2.5% in the plane and −2.7% along its normal", "values": {"valence_offset_eV": -1.88, "conduction_offset_eV": -0.99, "work_of_separation_J_per_m2": 1.53, "shortest_distance_across_A": 1.32, "interface_dipole_eV": 2.14, "alignment": "staggered (type II), with the lower conduction edge in V₂O₅ and the higher valence edge in BP"}, "standard_errors": {"valence_offset_eV": 0.05, "conduction_offset_eV": 0.05, "interface_dipole_eV": 0.05}, "definitions": {"valence_offset_eV": "The film's valence edge less the substrate's.", "conduction_offset_eV": "The film's conduction edge less the substrate's.", "work_of_separation_J_per_m2": "The energy to part the interface into two relaxed slabs, with the film still strained.", "shortest_distance_across_A": "The shortest distance between an atom of the substrate and one of the film.", "interface_dipole_eV": "How far joining raises the film's levels against the substrate's, from where a common vacuum level puts them.", "standard_errors": "Rough allowances for tied endings, a field in a slab, charge in r²SCAN's bands or a semimetal's gap on the k-mesh. They aren't statistical, and leave out the method's own error."}, "search": ["the learned potential PET-MAD, with D3's dispersion, relaxed 32 placings of 2 pairs of endings, and has a work of separation of 1.75 J/m² for this one", "BP(111)B is made neutral by a partly filled outer plane, and ends, before relaxing and in 4 cells of its face, in B, P₄ at 2.0 Å, B₄ at 2.6 Å", "V₂O₅ ends, before relaxing and in one cell of its face, in O, VO at 1.5 Å, O₂ at 2.2 Å, V at 2.8 Å"], "other_endings": ["in the same DFT with BP ending in P₃, B₄ at 0.7 Å, P₄ at 2.6 Å, which ranks 0.79 J/m² behind: valence offset −1.91 eV, conduction offset −1.03 eV, dipole +1.39 eV and work of separation 0.72 J/m², with a bare ionisation energy of 6.44 eV for BP and O–P nearest across (its joined cell's furthest atom, of O, moved 0.75 Å; less sure, for a field in a slab, next to no gap in the joined cell and states deep in a bare slab's gap)"], "bonding": "shortest distance across 1.32 Å (O–B, the film's atom first); contacts within 1.17 times their covalent radii and 0.7 Å of both atoms' shortest: O–B 5.6 per nm² at 1.32–1.46 Å, O–P 1.4 per nm² at 1.72 Å", "structure": {"cell_A": [[6.402, 0.0, 0.0], [0.0, 11.089, 0.0], [0.0, 0.0, 57.6]], "symbols": "B B B P P P P B B B B P P P P B B B B P P P P B B B B P P P P B B B B P P P P B B B B P P P P B B B B P P P P B B B B P P P P B B B B P P P P B B B B P P P P B B B B P P P P B B B B P P P P B B B B P P P P B B B B P P P P B B B B P P P P B B B B P P P P B B B B P P P P B B B B P P P P B O O V O O V O O V O O V O O O O V O O V O O V O O V O O O O V O O V O O V O O V O O O O V O O V O O V O O V O O O O V O O V O O V O O V O O O O V O O V O O V O O V O O O O V O O V O O V O O V O O O O V O O V O O V O O V O O O O V O O V O O V O O V O O", "substrate_atoms": 144, "positions_from_the_learned_potential_A": [[4.85, 2.75, 6.97], [0.0, 0.06, 6.97], [1.55, 2.75, 6.97], [1.67, 0.9, 7.15], [6.4, 3.78, 7.14], [4.74, 0.89, 7.15], [3.2, 3.7, 7.2], [0.0, 3.71, 9.19], [1.61, 0.92, 9.19], [3.2, 3.7, 9.24], [4.8, 0.92, 9.19], [3.2, 1.84, 9.85], [1.6, 4.63, 9.85], [0.0, 1.85, 9.83], [4.81, 4.62, 9.85], [1.6, 4.62, 11.81], [3.2, 1.85, 11.81], [4.8, 4.62, 11.81], [0.0, 1.85, 11.81], [4.8, 2.77, 12.46], [0.0, 0.0, 12.46], [1.6, 2.77, 12.46], [3.2, 0.0, 12.46], [0.0, 0.0, 14.42], [4.8, 2.77, 14.42], [3.2, 0.0, 14.42], [1.6, 2.77, 14.42], [0.0, 3.7, 15.07], [1.6, 0.92, 15.07], [3.2, 3.7, 15.07], [4.8, 0.92, 15.07], [1.6, 0.92, 17.03], [6.4, 3.7, 17.03], [4.8, 0.92, 17.03], [3.2, 3.7, 17.03], [1.6, 4.62, 17.69], [3.2, 1.85, 17.69], [4.8, 4.62, 17.69], [0.0, 1.85, 17.69], [3.2, 1.85, 19.65], [1.6, 4.62, 19.65], [0.0, 1.85, 19.65], [4.8, 4.62, 19.65], [0.0, 0.0, 20.3], [4.8, 2.77, 20.3], [3.2, 0.0, 20.3], [1.6, 2.77, 20.3], [4.8, 2.77, 22.26], [0.0, 0.0, 22.26], [1.6, 2.77, 22.26], [3.2, 0.0, 22.26], [1.6, 0.92, 22.91], [6.4, 3.7, 22.91], [4.8, 0.92, 22.91], [3.2, 3.7, 22.91], [6.4, 3.69, 24.87], [1.6, 0.92, 24.87], [3.2, 3.7, 24.87], [4.8, 0.91, 24.86], [3.2, 1.84, 25.5], [1.59, 4.63, 25.5], [6.39, 1.83, 25.51], [4.8, 4.61, 25.53], [1.58, 4.65, 27.46], [3.21, 1.84, 27.46], [4.8, 4.62, 27.52], [6.36, 1.81, 27.47], [4.79, 2.77, 28.07], [6.39, 11.07, 28.13], [1.58, 2.78, 27.96], [3.19, 0.02, 28.08], [1.68, 2.77, 29.85], [1.65, 8.3, 6.97], [3.2, 5.6, 6.97], [4.75, 8.3, 6.97], [4.87, 6.44, 7.15], [3.2, 9.32, 7.14], [1.53, 6.44, 7.15], [6.4, 9.25, 7.2], [3.2, 9.25, 9.19], [4.81, 6.47, 9.19], [0.0, 9.24, 9.24], [1.6, 6.47, 9.19], [0.0, 7.39, 9.85], [4.8, 10.17, 9.85], [3.21, 7.39, 9.83], [1.61, 10.17, 9.85], [4.8, 10.16, 11.81], [6.4, 7.39, 11.81], [1.6, 10.16, 11.81], [3.2, 7.39, 11.81], [1.6, 8.32, 12.46], [3.2, 5.54, 12.46], [4.8, 8.32, 12.46], [6.4, 5.54, 12.46], [3.2, 5.54, 14.42], [1.6, 8.32, 14.42], [6.4, 5.54, 14.42], [4.8, 8.32, 14.42], [3.2, 9.24, 15.07], [4.8, 6.47, 15.07], [0.0, 9.24, 15.07], [1.6, 6.47, 15.07], [4.8, 6.47, 17.03], [3.2, 9.24, 17.03], [1.6, 6.47, 17.03], [6.4, 9.24, 17.03], [4.8, 10.16, 17.69], [0.0, 7.39, 17.69], [1.6, 10.16, 17.69], [3.2, 7.39, 17.69], [0.0, 7.39, 19.65], [4.8, 10.16, 19.65], [3.2, 7.39, 19.65], [1.6, 10.16, 19.65], [3.2, 5.54, 20.3], [1.6, 8.32, 20.3], [6.4, 5.54, 20.3], [4.8, 8.32, 20.3], [1.6, 8.32, 22.26], [3.2, 5.54, 22.26], [4.8, 8.32, 22.26], [6.4, 5.54, 22.26], [4.8, 6.47, 22.91], [3.2, 9.24, 22.91], [1.6, 6.47, 22.91], [0.0, 9.24, 22.91], [3.2, 9.24, 24.86], [4.81, 6.46, 24.89], [6.4, 9.24, 24.89], [1.59, 6.47, 24.87], [0.0, 7.41, 25.6], [4.8, 10.15, 25.54], [3.2, 7.39, 25.47], [1.6, 10.15, 25.53], [4.78, 10.18, 27.52], [6.39, 7.37, 27.7], [1.6, 10.18, 27.52], [3.2, 7.34, 27.39], [1.69, 8.32, 28.12], [3.19, 5.54, 28.07], [4.7, 8.32, 28.18], [6.4, 5.5, 28.16], [3.72, 8.32, 29.93], [5.73, 6.45, 50.63], [3.53, 6.43, 49.25], [5.33, 6.45, 49.13], [5.4, 4.61, 48.54], [0.92, 6.48, 48.47], [2.43, 6.55, 47.87], [2.73, 4.58, 47.53], [4.84, 6.47, 46.91], [5.14, 4.5, 46.59], [0.25, 4.58, 46.02], [2.16, 6.43, 45.91], [2.24, 4.55, 45.33], [4.02, 4.62, 45.21], [5.83, 6.55, 43.86], [1.83, 4.51, 43.82], [3.64, 6.44, 42.47], [5.43, 6.49, 42.33], [5.5, 4.6, 41.75], [1.04, 6.39, 41.67], [2.54, 6.56, 41.07], [2.84, 4.6, 40.71], [4.87, 6.46, 40.16], [5.16, 4.5, 39.8], [0.26, 4.67, 39.2], [2.21, 6.46, 39.12], [2.27, 4.57, 38.54], [4.06, 4.62, 38.4], [5.87, 6.55, 37.05], [1.87, 4.51, 37.01], [3.65, 6.53, 35.59], [5.61, 6.51, 35.52], [5.5, 4.66, 34.97], [1.06, 6.5, 34.82], [2.62, 6.45, 34.29], [2.84, 4.64, 33.88], [4.84, 6.51, 33.24], [5.25, 4.59, 33.07], [0.35, 4.66, 32.5], [2.24, 6.44, 32.12], [2.42, 4.63, 31.96], [4.1, 4.6, 31.61], [1.76, 3.98, 30.44], [5.73, 10.15, 50.63], [3.53, 10.13, 49.25], [5.33, 10.15, 49.13], [5.4, 8.31, 48.54], [0.92, 10.18, 48.47], [2.43, 10.25, 47.87], [2.73, 8.28, 47.53], [4.84, 10.16, 46.91], [5.14, 8.19, 46.59], [0.25, 8.28, 46.02], [2.16, 10.13, 45.91], [2.24, 8.25, 45.33], [4.02, 8.32, 45.21], [5.83, 10.24, 43.86], [1.83, 8.21, 43.82], [3.64, 10.13, 42.47], [5.43, 10.18, 42.33], [5.5, 8.3, 41.75], [1.04, 10.08, 41.67], [2.54, 10.26, 41.07], [2.84, 8.29, 40.71], [4.87, 10.15, 40.16], [5.16, 8.2, 39.8], [0.26, 8.36, 39.2], [2.21, 10.15, 39.12], [2.27, 8.27, 38.54], [4.06, 8.32, 38.4], [5.87, 10.24, 37.05], [1.87, 8.21, 37.01], [3.65, 10.1, 35.6], [5.61, 10.18, 35.52], [5.55, 8.33, 34.9], [1.06, 10.12, 34.82], [2.62, 10.18, 34.3], [2.91, 8.32, 33.7], [4.84, 10.14, 33.24], [5.09, 8.31, 33.03], [0.33, 8.32, 32.36], [2.24, 10.2, 32.13], [2.04, 8.32, 32.03], [4.05, 8.32, 31.21], [2.28, 8.33, 29.73], [5.73, 2.76, 50.63], [3.53, 2.74, 49.25], [5.33, 2.75, 49.13], [5.4, 0.91, 48.54], [0.92, 2.78, 48.47], [2.43, 2.85, 47.87], [2.73, 0.89, 47.53], [4.84, 2.77, 46.91], [5.14, 0.8, 46.59], [0.25, 0.88, 46.02], [2.16, 2.74, 45.91], [2.24, 0.86, 45.33], [4.02, 0.93, 45.21], [5.83, 2.85, 43.86], [1.83, 0.82, 43.82], [3.64, 2.74, 42.47], [5.43, 2.79, 42.33], [5.5, 0.9, 41.75], [1.04, 2.69, 41.67], [2.54, 2.87, 41.07], [2.84, 0.9, 40.71], [4.87, 2.76, 40.16], [5.16, 0.8, 39.8], [0.26, 0.97, 39.2], [2.21, 2.76, 39.12], [2.27, 0.87, 38.54], [4.06, 0.93, 38.4], [5.87, 2.85, 37.05], [1.87, 0.82, 37.01], [3.66, 2.77, 35.67], [5.52, 2.8, 35.54], [5.5, 0.9, 34.97], [1.0, 2.76, 34.94], [2.53, 2.77, 34.39], [2.84, 0.9, 33.88], [4.98, 2.78, 33.32], [5.24, 0.93, 33.06], [0.34, 0.88, 32.49], [2.32, 2.77, 32.54], [2.42, 0.92, 31.95], [4.1, 0.96, 31.6], [1.76, 1.55, 30.42]], "relaxed_positions_A": [[4.85, 2.75, 6.97], [0.0, 0.06, 6.97], [1.55, 2.75, 6.97], [1.67, 0.9, 7.15], [6.4, 3.78, 7.14], [4.74, 0.89, 7.15], [3.2, 3.7, 7.2], [0.0, 3.71, 9.19], [1.61, 0.92, 9.19], [3.2, 3.7, 9.24], [4.8, 0.92, 9.19], [3.2, 1.84, 9.85], [1.6, 4.63, 9.85], [0.0, 1.85, 9.83], [4.81, 4.62, 9.85], [1.6, 4.62, 11.81], [3.2, 1.85, 11.81], [4.8, 4.62, 11.81], [0.0, 1.85, 11.81], [4.8, 2.77, 12.46], [0.0, 0.0, 12.46], [1.6, 2.77, 12.46], [3.2, 0.0, 12.46], [0.0, 0.0, 14.42], [4.8, 2.77, 14.42], [3.2, 0.0, 14.42], [1.6, 2.77, 14.42], [0.0, 3.7, 15.07], [1.6, 0.92, 15.07], [3.2, 3.7, 15.07], [4.8, 0.92, 15.07], [1.6, 0.92, 17.03], [6.4, 3.7, 17.03], [4.8, 0.92, 17.03], [3.2, 3.7, 17.03], [1.6, 4.62, 17.69], [3.2, 1.85, 17.69], [4.8, 4.62, 17.69], [0.0, 1.85, 17.69], [3.2, 1.85, 19.65], [1.6, 4.62, 19.65], [0.0, 1.85, 19.65], [4.8, 4.62, 19.65], [0.0, 0.0, 20.3], [4.8, 2.77, 20.3], [3.2, 0.0, 20.3], [1.6, 2.77, 20.3], [4.8, 2.77, 22.26], [0.0, 0.0, 22.26], [1.6, 2.77, 22.26], [3.2, 0.0, 22.26], [1.6, 0.92, 22.91], [6.4, 3.7, 22.91], [4.8, 0.92, 22.91], [3.2, 3.7, 22.91], [6.4, 3.69, 24.88], [1.6, 0.91, 24.88], [3.21, 3.7, 24.88], [4.8, 0.91, 24.87], [3.21, 1.84, 25.5], [1.6, 4.63, 25.49], [6.39, 1.83, 25.51], [4.8, 4.62, 25.55], [1.59, 4.64, 27.44], [3.21, 1.82, 27.46], [4.82, 4.63, 27.58], [6.38, 1.8, 27.48], [4.8, 2.76, 28.06], [6.4, 11.05, 28.14], [1.59, 2.77, 27.97], [3.19, -0.0, 28.09], [1.66, 2.75, 29.86], [1.65, 8.3, 6.97], [3.2, 5.6, 6.97], [4.75, 8.3, 6.97], [4.87, 6.44, 7.15], [3.2, 9.32, 7.14], [1.53, 6.44, 7.15], [6.4, 9.25, 7.2], [3.2, 9.25, 9.19], [4.81, 6.47, 9.19], [0.0, 9.24, 9.24], [1.6, 6.47, 9.19], [0.0, 7.39, 9.85], [4.8, 10.17, 9.85], [3.21, 7.39, 9.83], [1.61, 10.17, 9.85], [4.8, 10.16, 11.81], [6.4, 7.39, 11.81], [1.6, 10.16, 11.81], [3.2, 7.39, 11.81], [1.6, 8.32, 12.46], [3.2, 5.54, 12.46], [4.8, 8.32, 12.46], [6.4, 5.54, 12.46], [3.2, 5.54, 14.42], [1.6, 8.32, 14.42], [6.4, 5.54, 14.42], [4.8, 8.32, 14.42], [3.2, 9.24, 15.07], [4.8, 6.47, 15.07], [0.0, 9.24, 15.07], [1.6, 6.47, 15.07], [4.8, 6.47, 17.03], [3.2, 9.24, 17.03], [1.6, 6.47, 17.03], [6.4, 9.24, 17.03], [4.8, 10.16, 17.69], [0.0, 7.39, 17.69], [1.6, 10.16, 17.69], [3.2, 7.39, 17.69], [0.0, 7.39, 19.65], [4.8, 10.16, 19.65], [3.2, 7.39, 19.65], [1.6, 10.16, 19.65], [3.2, 5.54, 20.3], [1.6, 8.32, 20.3], [6.4, 5.54, 20.3], [4.8, 8.32, 20.3], [1.6, 8.32, 22.26], [3.2, 5.54, 22.26], [4.8, 8.32, 22.26], [6.4, 5.54, 22.26], [4.8, 6.47, 22.91], [3.2, 9.24, 22.91], [1.6, 6.47, 22.91], [0.0, 9.24, 22.91], [3.21, 9.24, 24.86], [4.83, 6.48, 24.9], [6.4, 9.23, 24.88], [1.59, 6.48, 24.87], [0.02, 7.42, 25.61], [4.8, 10.16, 25.53], [3.21, 7.39, 25.47], [1.6, 10.15, 25.52], [4.79, 10.16, 27.53], [6.41, 7.37, 27.7], [1.6, 10.15, 27.52], [3.21, 7.36, 27.38], [1.7, 8.3, 28.12], [3.19, 5.54, 28.07], [4.72, 8.31, 28.21], [6.42, 5.51, 28.21], [3.72, 8.31, 29.95], [5.76, 6.44, 50.64], [3.56, 6.42, 49.26], [5.36, 6.44, 49.14], [5.43, 4.6, 48.55], [0.95, 6.47, 48.48], [2.46, 6.54, 47.88], [2.76, 4.57, 47.54], [4.87, 6.45, 46.92], [5.17, 4.48, 46.6], [0.28, 4.57, 46.03], [2.19, 6.42, 45.92], [2.27, 4.54, 45.34], [4.05, 4.61, 45.21], [5.86, 6.53, 43.87], [1.86, 4.5, 43.83], [3.67, 6.42, 42.48], [5.46, 6.47, 42.34], [5.53, 4.59, 41.76], [1.07, 6.37, 41.68], [2.57, 6.55, 41.08], [2.87, 4.59, 40.72], [4.9, 6.44, 40.16], [5.19, 4.49, 39.81], [0.29, 4.66, 39.2], [2.24, 6.44, 39.13], [2.3, 4.56, 38.55], [4.09, 4.61, 38.41], [5.9, 6.53, 37.06], [1.9, 4.5, 37.02], [3.66, 6.53, 35.63], [5.66, 6.5, 35.52], [5.49, 4.66, 34.98], [1.07, 6.5, 34.85], [2.66, 6.48, 34.32], [2.81, 4.65, 33.85], [4.76, 6.52, 33.28], [5.22, 4.62, 33.05], [0.32, 4.69, 32.47], [2.22, 6.47, 32.07], [2.39, 4.63, 31.95], [4.07, 4.6, 31.6], [1.75, 3.97, 30.43], [5.76, 10.13, 50.64], [3.56, 10.12, 49.26], [5.36, 10.13, 49.14], [5.43, 8.29, 48.55], [0.95, 10.16, 48.48], [2.46, 10.23, 47.88], [2.76, 8.27, 47.54], [4.87, 10.15, 46.92], [5.17, 8.18, 46.6], [0.28, 8.26, 46.03], [2.19, 10.11, 45.92], [2.27, 8.24, 45.34], [4.05, 8.3, 45.21], [5.86, 10.23, 43.87], [1.86, 8.2, 43.83], [3.67, 10.12, 42.48], [5.46, 10.17, 42.34], [5.53, 8.28, 41.76], [1.07, 10.07, 41.68], [2.57, 10.25, 41.08], [2.87, 8.28, 40.72], [4.9, 10.14, 40.16], [5.19, 8.18, 39.81], [0.29, 8.35, 39.2], [2.24, 10.14, 39.13], [2.3, 8.25, 38.55], [4.09, 8.3, 38.41], [5.9, 10.23, 37.06], [1.9, 8.2, 37.02], [3.66, 10.09, 35.67], [5.68, 10.17, 35.52], [5.55, 8.32, 34.91], [1.08, 10.13, 34.86], [2.68, 10.14, 34.35], [2.83, 8.32, 33.7], [4.74, 10.12, 33.3], [5.1, 8.32, 33.05], [0.29, 8.33, 32.41], [2.21, 10.16, 32.02], [2.03, 8.33, 31.97], [4.05, 8.32, 31.23], [2.28, 8.3, 29.74], [5.76, 2.74, 50.64], [3.56, 2.72, 49.26], [5.36, 2.74, 49.14], [5.43, 0.9, 48.55], [0.95, 2.77, 48.48], [2.46, 2.84, 47.88], [2.76, 0.87, 47.54], [4.87, 2.76, 46.92], [5.17, 0.79, 46.6], [0.28, 0.87, 46.03], [2.19, 2.72, 45.92], [2.27, 0.84, 45.34], [4.05, 0.91, 45.21], [5.86, 2.84, 43.87], [1.86, 0.81, 43.83], [3.67, 2.73, 42.48], [5.46, 2.78, 42.34], [5.53, 0.89, 41.76], [1.07, 2.68, 41.68], [2.57, 2.85, 41.08], [2.87, 0.89, 40.72], [4.9, 2.75, 40.16], [5.19, 0.79, 39.81], [0.29, 0.96, 39.2], [2.24, 2.75, 39.13], [2.3, 0.86, 38.55], [4.09, 0.91, 38.41], [5.9, 2.84, 37.06], [1.9, 0.81, 37.02], [3.67, 2.77, 35.63], [5.54, 2.79, 35.55], [5.49, 0.9, 34.99], [1.0, 2.76, 34.92], [2.53, 2.76, 34.36], [2.81, 0.88, 33.85], [4.96, 2.78, 33.3], [5.22, 0.95, 33.06], [0.31, 0.85, 32.49], [2.34, 2.77, 32.51], [2.4, 0.9, 31.95], [4.07, 0.94, 31.6], [1.72, 1.52, 30.4]], "largest_force_eV_per_A": 0.128}, "notes_on_the_results": {"warnings": ["The slab of BP carries a field, by which its levels are put 0.34 eV higher at the interface than in its middle. The values are less sure for that.", "Alone, the slab of BP has states deep in its gap, as a face that isn't fully reconstructed does. Its bare levels, the dipole and the work may therefore be far from a real surface's, and so may the line-up where the crystals hardly bond.", "The crystals have begun to react or mix, and the values include that. These atoms have lost at least half of their shortest bonds to their own crystal, and are bonded to the other: 1 O of V₂O₅ (from V to B).", "Alone, the slab of BP has rearranged, moving an atom of B by 2.2 Å. Its bare levels are that slab's, and the work is measured against it."]}, "run_times": ["structure search with the learned potential PET-MAD and D3 (270 atoms): 964 s on 16 vCPUs (AMD EPYC).", "r²SCAN+rVV10 potentials and edges of a bulk crystal in our DFT code, 2 runs (2 to 14 atoms): 6 s each on 16 vCPUs (AMD EPYC, Intel Xeon).", "HSE06 band edges of a bulk crystal in our DFT code, 2 runs (2 to 14 atoms): 7 to 11 s each on 16 vCPUs (AMD EPYC, Intel Xeon).", "r²SCAN+rVV10 relaxation of a slab in our DFT code, 5 runs (126 to 270 atoms): 116 to 2,116 s each on 16 vCPUs (AMD EPYC).", "r²SCAN+rVV10 single point of a slab in our DFT code, 5 runs (126 to 270 atoms): 43 to 270 s each on 16 vCPUs (AMD EPYC, Intel Xeon)."]}